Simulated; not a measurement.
{"material": "Fm-3m Pt(110) on F-43m AlAs(110)", "family": "metals on semiconductors and insulators", "design": {"substrate": "AlAs", "film": "Pt", "fit": 1}, "method": "One abrupt interface between two stoichiometric slabs in vacuum, at 0 K, with the film strained to the substrate. Indices are on the axes of each space group's standard setting. Each crystal was relaxed beforehand in r²SCAN+rVV10 in VASP. The learned potential PET-MAD ranked its faces and endings, and with D3 chose the arrangement, and but for magnetic metals and some other magnets set the film's thinning and inner displacements and each slab's far face, which DFT holds as they are. r²SCAN+rVV10 in our DFT code (PAW, 480 eV, dipole correction) relaxed up to 6 Å on each side of the interface, and the same atoms of each slab alone, for up to three pairs of endings. The values are those of the pair with the highest work of separation less the cost of its two cuts, which is the potential's less what the bare slabs gain in DFT. Band edges are those of the unstrained bulk crystals in HSE06, plus any spin–orbit shift from r²SCAN in VASP, lined up by the atoms' potentials in each slab's middle, and followed to the interface along any field there.", "check_against_measurements": {"summary": "The barriers were compared with published measurements on 249 pairs, whatever face was measured and with a pair's two barriers related by its measured gap, and were 0.45 eV off for electrons and 0.53 for holes (root mean square), with the largest misses on wide gaps. Their differences between two substrates under one metal beat predicting none, though for electrons only narrowly without the gaps of over 5 eV, but those between two metals on one substrate didn't: they were 0.44 eV off against 0.38, though 70% of those measured at 0.2 eV or more had the right sign. The works were compared with those of 62 pairs, mostly from liquid drops on ceramics or glass and then raised by 28% (the median by which the solid metals' calculated surface energies exceed their liquids' measured surface tensions), and were 0.76 J/m² too high on average, most of all on nitrides, SiC and diamond, and their differences were worse than predicting none (1.04 against 0.54 J/m²). The dipole is unchecked. Where two metals' barriers were calculated to differ by 0.65 eV or more, the measured difference was typically a third of that, so a ranking of metals is the calculation's, and may not hold in real contacts. The 25 electron barriers that were calculated at 0.6 eV or less, with 1.5 eV or more for holes, were 0.5 eV too low on average. About a fifth of the library was added after this comparison: most of its magnets, ordered alloys and semimetals, every crystal of over 24 atoms, and those with Pr, Nd or a noble gas. Eleven electron barriers with those metals, seven of them Cr's, were then 0.77 eV off, or 0.43 without Cr on BN, which was 2.2 eV too low. Three more were stopped unfinished.", "properties": {"electron barrier": {"bar": "missed, with an error in a change of substrate of 0.63 eV, against a bar of 0.40 and 1.31 for predicting no change", "least_change_taken_as_resolved": "0.65 eV"}, "hole barrier": {"bar": "missed, with an error in a change of substrate of 0.80 eV, against a bar of 0.40 and 1.71 for predicting no change", "least_change_taken_as_resolved": "0.8 eV"}}, "failed": {"a barrier's change between two metals on one substrate": "an error of 0.44 eV, against a bar of 0.40 and 0.38 for predicting no change", "work of separation": "an error in a change of 1.04 J/m², against a bar of 0.45 and 0.54 for predicting no change"}}, "known_limit": "Against measurements of liquid metals on crystals with a gap, this method's works of separation did worse than predicting no change. They are those of ideal, clean faces, and can be many times the measured ones, above all on diamond, SiC and nitrides. Our DFT code often warns that a k-mesh, which is shifted off Γ, lacks the crystal's symmetry. For 107 bulk crystals with that warning, the HSE06 gaps were within 0.1 eV of VASP's. Its effect on the slabs is untested.", "warnings": ["Nothing tests how far the two crystals would react in time, or whether this interface could be grown. Other faces, endings or oxygen contents can give very different values."], "caution": "Some of these results are doubtful; see the notes after them.", "substrate": {"formula": "AlAs", "space_group": "F-43m", "lattice_lengths_A": [5.667, 5.667, 5.667], "face": "(110)", "cells_in_the_ending": 1, "outer_planes_before_relaxing": "AlAs, AlAs at 2.0 Å", "on_the_relaxed_bare_face": "each element's outermost atom lies at a depth of 0.0 Å for As and 0.7 Å for Al", "hse06_gap_eV": 1.98, "r2scan_rvv10_gap_without_spin_orbit_coupling_eV": 1.76, "spin_orbit_coupling_included": true, "bare_ionisation_energy_eV": 5.74, "bare_electron_affinity_eV": 3.76}, "film": {"formula": "Pt", "space_group": "Fm-3m", "lattice_lengths_A": [3.935, 3.935, 3.935], "face": "(110)", "cells_in_the_ending": 1, "outer_planes_before_relaxing": "Pt, Pt at 1.4 Å, Pt at 2.8 Å", "note": "The lattice lengths are the unstrained crystal's, and the bare levels the strained film's.", "bare_work_function_eV": 5.42}, "fit": "2 cells of Pt(110) on 1 of AlAs(110), with [001] along [1-10], in 22.7 Å² and 36 atoms; the film is strained by +1.8% and +1.8% in the plane and −1.8% along its normal", "values": {"electron_barrier_eV": 0.81, "hole_barrier_eV": 1.17, "work_of_separation_J_per_m2": 3.13, "shortest_distance_across_A": 2.31, "interface_dipole_eV": 0.84}, "standard_errors": {}, "definitions": {"electron_barrier_eV": "The substrate's conduction edge less the Fermi level.", "hole_barrier_eV": "The Fermi level less the substrate's valence edge.", "work_of_separation_J_per_m2": "The energy to part the interface into two relaxed slabs, with the film still strained.", "shortest_distance_across_A": "The shortest distance between an atom of the substrate and one of the film.", "interface_dipole_eV": "How far joining raises the film's levels against the substrate's, from where a common vacuum level puts them."}, "search": ["the learned potential PET-MAD, with D3's dispersion, relaxed 32 placings, and has a work of separation of 3.18 J/m² for this one", "AlAs ends, before relaxing and in one cell of its face, in AlAs, AlAs at 2.0 Å"], "other_endings": [], "bonding": "shortest distance across 2.31 Å (Pt–As, the film's atom first); contacts within 1.17 times their covalent radii and 0.7 Å of both atoms' shortest: Pt–As 8.8 per nm² at 2.31–2.34 Å, Pt–Al 22.0 per nm² at 2.51–2.66 Å", "structure": {"cell_A": [[4.007, 0.0, 0.0], [0.0, 5.667, 0.0], [0.0, 0.0, 43.2]], "symbols": "Al As Al As Al As Al As Al As Al As Al As Al As Al As Pt Pt Pt Pt Pt Pt Pt Pt Pt Pt Pt Pt Pt Pt Pt Pt Pt Pt", "substrate_atoms": 18, "positions_from_the_learned_potential_A": [[4.0, 5.24, 7.92], [2.0, 4.08, 7.24], [2.0, 2.85, 9.36], [4.01, 1.43, 9.47], [0.0, 5.65, 11.48], [2.0, 4.22, 11.44], [2.0, 2.83, 13.46], [0.0, 1.42, 13.46], [0.0, 0.0, 15.46], [2.0, 4.25, 15.46], [2.0, 2.83, 17.47], [0.0, 1.42, 17.47], [4.0, 0.02, 19.5], [2.0, 4.3, 19.41], [2.0, 2.76, 21.24], [4.0, 1.38, 21.57], [3.99, 1.16, 24.11], [1.99, 4.02, 23.32], [1.99, 5.42, 35.96], [3.99, 1.18, 34.85], [1.98, 2.59, 33.34], [3.98, 1.18, 32.0], [1.98, 5.43, 30.67], [3.98, 1.18, 29.31], [1.98, 5.42, 27.9], [3.98, 1.17, 26.59], [1.99, 5.51, 25.07], [1.99, 2.59, 35.96], [3.99, 4.01, 34.85], [1.98, 5.43, 33.34], [3.98, 4.01, 32.0], [1.98, 2.59, 30.67], [3.98, 4.01, 29.28], [1.98, 2.6, 27.92], [3.98, 4.01, 26.53], [1.98, 2.55, 25.12]], "relaxed_positions_A": [[4.0, 5.24, 7.92], [2.0, 4.08, 7.24], [2.0, 2.85, 9.36], [4.01, 1.43, 9.47], [0.0, 5.65, 11.48], [2.0, 4.22, 11.44], [2.0, 2.83, 13.46], [0.0, 1.42, 13.46], [0.0, 0.0, 15.46], [2.0, 4.25, 15.46], [2.0, 2.83, 17.47], [0.0, 1.42, 17.47], [4.0, 0.01, 19.51], [2.0, 4.29, 19.41], [2.0, 2.76, 21.27], [4.0, 1.38, 21.57], [3.99, 1.16, 24.12], [1.97, 4.05, 23.34], [1.99, 5.44, 35.97], [4.0, 1.19, 34.86], [1.99, 2.61, 33.35], [3.99, 1.19, 32.01], [1.98, 5.44, 30.68], [3.99, 1.19, 29.32], [1.98, 5.43, 27.93], [3.99, 1.19, 26.62], [1.99, 5.52, 25.12], [1.99, 2.61, 35.97], [4.0, 4.03, 34.86], [1.99, 5.44, 33.35], [3.99, 4.03, 32.01], [1.98, 2.61, 30.68], [3.99, 4.03, 29.3], [1.98, 2.61, 27.94], [3.99, 4.02, 26.58], [1.98, 2.57, 25.15]], "largest_force_eV_per_A": 0.019}, "notes_on_the_results": {"warnings": ["The joined cell has rearranged, moving an atom of Al in AlAs by 1.3 Å, and another search could end elsewhere.", "The crystals have begun to react or mix, and the values include that. These atoms have lost at least half of their shortest bonds to their own crystal, and are bonded to the other: 1 Al of AlAs (from As to Pt) and 1 As of AlAs (from Al to Pt)."]}, "run_times": ["structure search with the learned potential PET-MAD and D3 (36 atoms): 76 s on 16 vCPUs (AMD EPYC).", "r²SCAN+rVV10 potentials and edges of a bulk crystal in our DFT code (2 atoms): 4 s on 16 vCPUs (AMD EPYC).", "HSE06 band edges of a bulk crystal in our DFT code (2 atoms): 6 s on 16 vCPUs (AMD EPYC).", "r²SCAN+rVV10 relaxation of a slab in our DFT code, 3 runs (18 to 36 atoms): 12 to 75 s each on 16 vCPUs (AMD EPYC, Intel Xeon).", "r²SCAN+rVV10 single point of a slab in our DFT code, 3 runs (18 to 36 atoms): 11 to 48 s each on 16 vCPUs (AMD EPYC)."]}